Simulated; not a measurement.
{"series": "The size of Au on a site of Ga in crystals with a gap, at the charge +1", "what_changes": "the host", "about": "These values are gathered from the members' own records, and the series may have further members that aren't given here. A pair of members is compared in the methods that have both. The methods disagree on it if two put it in opposite orders, each by more than any stated margin, and it's otherwise too close to tell if one is within that margin. Signs are counted likewise. A percentage is null where the mean size is within the margin. Agreement between methods doesn't show that they're right.", "quantities": [{"quantity": "the relaxation volume with the Fermi level tied to the conduction band's edge, in Å³", "methods_and_checks": ["Plane-wave PAW DFT, from supercells' stresses, with each method on its own lattice. Against measurements, and as a share of their mean size, HSE06 missed the volumes of 12 dopants in Si, Ge, GaAs and diamond by 20% on average, the pressure shifts of 16 levels in Si, Ge, GaAs and InP by 19%, and the traceless dipoles of 6 defects in Si and diamond by 26%, with every clear sign right. Most of those levels' shifts are largely the band's own. No other host was checked, and so no oxide or nitride."], "members": [{"member": "crystalline InGaZnO4 with Ga and Zn ordered", "HSE06": 13.3, "DD-r²SCAN": 13.3, "r²SCAN": 12.7}, {"member": "wurtzite GaN", "HSE06": 14.0, "DD-r²SCAN": 14.0, "r²SCAN": 13.8}, {"member": "β-Ga2O3", "HSE06": 13.2, "DD-r²SCAN": 13.0, "r²SCAN": 13.4}], "agreement": {"margin": 0.7, "all methods": {"on_each_member's_sign": {"agree": 3, "disagree": 0}, "on_each_pair's_order": {"agree": 0, "disagree": 0, "too_close_to_tell": 3}}, "DD-r²SCAN against HSE06": {"on_each_member's_sign": {"agree": 3, "disagree": 0}, "on_each_pair's_order": {"agree": 1, "disagree": 0, "too_close_to_tell": 2}, "mean_difference": -0.0667, "mean_absolute_difference_as_percent_of_the_mean_size": 0.5, "mean_absolute_difference_in_changes_between_members_as_percent_of_their_mean_size": null}, "r²SCAN against HSE06": {"on_each_member's_sign": {"agree": 3, "disagree": 0}, "on_each_pair's_order": {"agree": 0, "disagree": 0, "too_close_to_tell": 3}, "mean_difference": -0.2, "mean_absolute_difference_as_percent_of_the_mean_size": 2.5, "mean_absolute_difference_in_changes_between_members_as_percent_of_their_mean_size": null}}}]}